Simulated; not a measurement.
{"formula": "SrGeV2O8", "space_group": "C2/c", "property": "effective masses", "method": {"name": "r²SCAN without spin–orbit coupling or phonons, as the bare bands' conductivity masses, averaged over each edge's carriers at 300 K", "program": "The DFT code and BoltzTraP2 26.3.1"}, "notes": ["A carrier's mass is the harmonic mean over directions.", "The distance to the next band is the least at one k-point, among the states within 0.1 eV of the edge.", "Coordinates of k are in the reciprocal axes of the conventional cell.", "The remaining notes are on the crystal's structure and ground state.", "In our tests on thirteen oxides of pentavalent V, the gap in r²SCAN was from 13% narrower than the measured one to 30% wider, and more often wider."], "caution": "Some of these results are doubtful; see the notes after them.", "values": {"electron_mass_mₑ": 3.7, "electron_masses_by_direction_mₑ": {"along b": 1.8, "at 5° from c": 4.9, "at 5° from the normal to the bc plane": 24}, "electron_density_of_states_mass_mₑ": 7.9, "effective_density_of_conduction_states_at_300_K_per_cm3": 5.6e+20, "conduction_bottom_at": "near k = (0.92, 0.37, 0)", "distance_to_the_next_conduction_band_eV": 0.0, "hole_mass_mₑ": 4.2, "hole_masses_by_direction_mₑ": {"along b": 1.7, "at 9° from c": 12, "at 9° from the normal to the bc plane": 27}, "hole_density_of_states_mass_mₑ": 7.0, "effective_density_of_valence_states_at_300_K_per_cm3": 4.7e+20, "valence_top_at": "zone-boundary point k = (1, 0, 0)", "distance_to_the_next_valence_band_eV": 0.0}, "structure": {"cell": {"a": 16.304, "b": 5.492, "c": 8.427, "beta": 119.12}, "sites": [["Sr", "4e", 0, 0.669, 0.25], ["Ge", "4c", 0.25, 0.25, 0], ["V", "8f", 0.1469, 0.2305, 0.2655], ["O", "8f", 0.0405, 0.28, 0.0954], ["O", "8f", 0.1444, 0.0536, 0.8613], ["O", "8f", 0.1686, 0.4755, 0.414], ["O", "8f", 0.2274, 0.225, 0.1954]], "relaxed_in": "r²SCAN", "starting_structure": "a guess, made by putting other elements into another crystal's structure, and relaxing or resizing it with learned potentials"}, "ground_state": {"method": "r²SCAN", "program": "dft", "energy_above_hull_meV_per_atom": 0, "magnetic_order": "none"}, "notes_on_the_results": {"on_the_method": {"known_error": "We have no test on bands as narrow as its electrons' and holes', whose masses depend strongly on the functional, and whose real carriers often hop as small polarons."}}, "run_times": {"this_property": ["r²SCAN single point with band energies, 5 runs (24 atoms, 36 k-points): from 14 s (bands at 58 k-points) to 29 s (bands at 320 k-points) on 16 vCPUs (AMD EPYC), summing to 1.9 min.", "r²SCAN single point with band energies (24 atoms, 36 k-points, bands at 2 k-points): 13 s on 4 vCPUs (AMD EPYC).", "BoltzTraP2, band interpolation and Boltzmann transport (24 atoms, 10 bands, 479 irreducible k-points): 10 s on 4 vCPUs (Intel Xeon).", "Together these used 32 vCPU-minutes."]}}